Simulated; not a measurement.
{"formula": "CsRaNbS4", "space_group": "P2_1/m", "property": "orbital make-up of the electronic states", "method": {"name": "r²SCAN+rVV10, with Löwdin's projections of the states", "program": "our DFT code", "known_error": "In our tests on 61 crystals, our DFT code and VASP agreed within 0.05 eV on a centre and 1 point on a share nine times in ten, but another choice of orbitals often changes a share by 10 to 60% of itself, and typically moves a centre by 0.1 eV, or by 0.3 for an early metal's d and 0.7 for a metal's p."}, "notes": ["Our DFT code projects the states on free atoms' orbitals, made orthogonal by Löwdin's method, and our own script averages over energy, so counts and shares are approximate.", "A shell's centre is the mean energy of the middle 80% of its filled states, over all its element's atoms, and its marks are the means around their 10% and 90% points. Its count includes its share of the bonds, so a formally empty shell has one too.", "Energies are from the valence-band top, and states are counted down to −17 eV. A shell may have gaps between its marks, so its centre is a mean and needn't be a level. Weight in a distant band can pull a mark far out, and the centre too.", "The shares of the highest filled and the lowest empty state are means over any states that are degenerate with them. Those within 0.3 eV can differ, since a flatter band nearby can outweigh that state.", "The rest of the states lies in shells that aren't named, such as most elements' outer s, or in no orbital, as between the atoms. Most metals' empty p shells aren't projected on, so their neighbours' counts and shares take in part of that weight.", "The empty d shell of Ra is projected on for the shares, and not for the counts.", "The empty d shell of Cs isn't projected on, so the other atoms' shares take in part of that weight.", "The d shell of Ra is wide enough to take in part of the neighbours' states, so its weight in the filled states can be too high.", "These states are calculated without spin–orbit coupling, which would split Cs 5p.", "The remaining notes are on the crystal's structure and ground state.", "Nearly all the compounds of Ra from which the hull is built are copies of like elements' compounds, so a missing competing phase is likelier than usual.", "The gap in r²SCAN+rVV10 is typically 20 to 30% too narrow, by our tests."], "structure": {"cell": {"a": 6.899, "b": 7.079, "c": 9.893, "beta": 110.14}, "sites": [["Cs", "2e", 0.1534, 0.25, 0.4097], ["Ra", "2e", 0.284, 0.25, 0.9722], ["Nb", "2e", 0.6722, 0.25, 0.7872], ["S", "2e", 0.8426, 0.25, 0.0324], ["S", "2e", 0.9006, 0.25, 0.6688], ["S", "4f", 0.5369, 0.0061, 0.2637]], "relaxed_in": "r²SCAN+rVV10", "starting_structure": "a guess, made by putting other elements into another crystal's structure, with its cell estimated from like compounds, by learned potentials and a fit to DFT's volumes"}, "values": {"filled_shells": {"Cs 5p": {"electrons_per_atom": 6.0, "centre_eV": -7.2, "lower_mark_eV": -7.3, "upper_mark_eV": -7.1}, "Nb 4d": {"electrons_per_atom": 3.9, "centre_eV": null, "lower_mark_eV": null, "upper_mark_eV": -1.7}, "S 3p": {"electrons_per_atom": 4.8, "centre_eV": -1.51, "lower_mark_eV": -2.6, "upper_mark_eV": -0.4}}, "shares_within_0.3_eV_of_the_valence_band_top_percent": {"S 3p": 94, "Ra 6d": 2, "Nb 4d": 1, "the rest": 3}, "shares_within_0.3_eV_of_the_conduction_band_bottom_percent": {"Nb 4d": 58, "S 3p": 25, "Ra 6d": 8, "the rest": 9}, "shares_of_the_highest_filled_state_percent": {"S 3p": 96, "Nb 4d": 1, "Ra 6d": 1, "the rest": 2}, "shares_of_the_lowest_empty_state_percent": {"Nb 4d": 62, "S 3p": 21, "Ra 6d": 7, "the rest": 10}}, "ground_state": {"method": "r²SCAN+rVV10", "program": "our DFT code", "energy_above_hull_meV_per_atom": 0, "magnetic_order": "none"}, "notes_on_the_results": {"notes": ["Part of Nb 4d lies far down, among the s bands, which pull its lower mark down to −8.2 eV, and can pull its centre too, which comes out at −2.52 eV, so neither is given as a value.", "The highest energy at which Cs 5p holds most of the states is −7.07 eV, and the next band begins 4.10 eV above that."]}, "run_times": {"this_property": ["Our DFT code, r²SCAN+rVV10 single point with density of states, 2 runs (14 atoms, 48 k-points, 432-point k-mesh for the density of states): 69 to 70 s each on 16 vCPUs (Intel Xeon).", "Of these, the runs added for the analysis of the shells (methods run: r²SCAN+rVV10) used 19 vCPU-minutes.", "Of these, the runs added for the analysis of the band edges (methods run: r²SCAN+rVV10) used 18 vCPU-minutes.", "A calculation may also rest on runs that weren't added for it."]}}